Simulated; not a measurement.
{"formula": "Ca6VN5", "space_group": "P6_3/mcm", "property": "lattice thermal conductivity", "of": {"temperature_K": 300}, "method": {"name": "the phonons' Boltzmann equation with three-phonon, four-phonon and isotope scattering, and wave-like tunnelling between branches, on forces from r²SCAN", "program": "The DFT code, phono3py 4.13 and FourPhonon 1.3, with our own scripts for the force constants", "known_error": "In our test of r²SCAN near 300 K on 44 crystals that are bonded in three dimensions, it lay typically 13% above single crystals' measured values and 50% above polycrystals', and one in ten was off by a factor of 2."}, "notes": ["The crystal is taken as perfectly ordered, and any mixing of its elements on one kind of site, as in a solid solution, would usually lower the conductivity, and greatly if their masses differ widely.", "The conductivity is a mean over directions, for the perfect lattice as it is at 0 K, whether or not that survives to this temperature.", "The force constants were fitted to the forces in 46 randomly displaced supercells, with Born charges found by perturbation theory with r²SCAN.", "The strongest bonds set the cubic forces' share, which says little of a loosely held atom.", "The carriers' medians are weighted by the heat that each mode carries, and that of the free path needn't be the product of the other two. These medians follow whichever modes still carry the heat, so more scattering can raise them.", "Branches are counted from the lowest at each wavevector.", "The phonons' mesh has 245 wavevectors, and a listed mode's share of the heat is that of all its equivalent wavevectors together. The modes nearest Γ also stand for the longer waves that the mesh misses, so their shares, and those of the lowest frequencies, depend on the mesh. The four-phonon rates are sampled at random, so the lifetime and share of a mode that is scattered mostly that way can be far off.", "Tunnelling between branches is in the conductivity, and is left out of the shares of the heat and of the medians.", "An element's sites are numbered in the order in which the structure lists them.", "Wavevectors q are in the reciprocal axes of the conventional cell.", "The remaining notes are on the crystal's structure and ground state.", "The gap in r²SCAN is typically 20 to 30% too narrow, by our tests."], "structure": {"cell": {"a": 6.258, "c": 12.256}, "sites": [["Ca", "12k", 0.4017, 0, 0.1184], ["V", "2a", 0, 0, 0.25], ["N", "4d", "1/3", "2/3", 0], ["N", "6g", 0.713, 0, 0.25]], "relaxed_in": "r²SCAN", "starting_structure": "a guess, made by putting other elements into another crystal's structure, and relaxing or resizing it with learned potentials"}, "values": {"conductivity_W_per_m_K": 3.3, "conductivity_by_axis_W_per_m_K": {"a": 2.9, "b": 2.9, "c": 4.2}, "isotopically_pure_conductivity_W_per_m_K": 3.3, "conductivity_in_100_nm_grains_W_per_m_K": 2.7, "conductivity_by_axis_within_one_100_nm_grain_W_per_m_K": {"a": 2.5, "b": 2.5, "c": 3.3}, "frequency_below_which_heat_is_carried_in_100_nm_grains_cm-1": {"50%": 86, "90%": 229}, "percent_of_heat_by_the_lowest_three_branches_in_100_nm_grains": 44, "lattice_thermal_diffusivity_mm2_per_s": 1.7, "isochoric_heat_capacity_MJ_per_m3_K": 1.98, "heat_carriers": {"median_free_path_nm": 9.1, "median_speed_km_per_s": 3.6, "median_lifetime_ps": 2.2, "percent_of_heat_capacity_that_carries_half_the_heat": 1.7}, "frequency_below_which_heat_is_carried_cm-1": {"50%": 69, "90%": 214}, "percent_of_heat_by_frequency_cm-1": {"0 to 50": 32, "50 to 100": 32, "100 to 150": 18, "150 to 200": 7, "200 to 250": 4, "250 to 300": 2, "300 to 350": 1, "over 350": 4}, "percent_of_heat_by_branch": {"1": 17, "2": 22, "3": 11, "4": 10, "5": 5, "6": 6, "7 to 72": 28}, "modes_that_carry_the_most_heat": [{"branch": 2, "at": "q = (1/7, 0, 1/5)", "equivalent_wavevectors": 12, "frequency_cm-1": 41, "speed_km_per_s": 5.4, "lifetime_ps": 9.8, "percent_of_heat": 8.1}, {"branch": 4, "at": "q = (1/7, 0, 0)", "equivalent_wavevectors": 6, "frequency_cm-1": 62, "speed_km_per_s": 6.9, "lifetime_ps": 7.6, "percent_of_heat": 6.4}, {"branch": 3, "at": "q = (0, 0, 1/5)", "equivalent_wavevectors": 2, "frequency_cm-1": 40, "speed_km_per_s": 7.3, "lifetime_ps": 30, "percent_of_heat": 5.4}, {"branch": 2, "at": "q = (1/7, 0, 0)", "equivalent_wavevectors": 6, "frequency_cm-1": 34, "speed_km_per_s": 3.8, "lifetime_ps": 18, "percent_of_heat": 4.6}, {"branch": 1, "at": "q = (1/7, 0, 1/5)", "equivalent_wavevectors": 12, "frequency_cm-1": 37, "speed_km_per_s": 3.6, "lifetime_ps": 7.9, "percent_of_heat": 2.9}, {"branch": 1, "at": "q = (1/7, 1/7, 1/5)", "equivalent_wavevectors": 12, "frequency_cm-1": 41, "speed_km_per_s": 5.4, "lifetime_ps": 3.0, "percent_of_heat": 2.0}, {"branch": 2, "at": "q = (1/7, 1/7, 1/5)", "equivalent_wavevectors": 12, "frequency_cm-1": 60, "speed_km_per_s": 3.8, "lifetime_ps": 5.3, "percent_of_heat": 1.6}, {"branch": 1, "at": "q = (2/7, 1/7, 1/5)", "equivalent_wavevectors": 24, "frequency_cm-1": 45, "speed_km_per_s": 4.5, "lifetime_ps": 2.0, "percent_of_heat": 1.6}], "heat_capacity_weighted_anharmonic_linewidth_percent_of_frequency": 3.2, "cubic_forces_at_classical_thermal_displacements_percent_of_harmonic": 16, "four_phonon_percent_of_heat_carrying_phonons_scattering": 20, "tunnelling_percent_of_conductivity": 14}, "ground_state": {"method": "r²SCAN", "program": "dft", "energy_above_hull_meV_per_atom": 39, "magnetic_order": "none"}, "notes_on_the_results": {"notes": ["The conductivity would be 30% higher without four-phonon scattering, and unchanged in the relaxation-time approximation.", "Our own correction for the longest sound waves, which phono3py's mesh samples poorly, gives 10% of the conductivity.", "The grains' walls are taken to scatter every phonon. The conductivity in grains includes 0.47 W/(m K) of tunnelling, which was calculated again with the walls' scattering added to the modes' widths. The values by axis within one grain include tunnelling.", "Tunnelling isn't calculated again for the mean values without four-phonon scattering and with one isotope of each element, but is held at 0.47 W/(m K).", "By the fitted force constants, the lowest optical mode at Γ is 48 cm⁻¹, with 58% of its kinetic energy on Ca and 37% on V; and the lowest mode of the waves that double the cell, at M, is 20 cm⁻¹, with 83% of its kinetic energy on Ca and 17% on N (12% on N2). Under 40 cm⁻¹ the fit can be off by tens of cm⁻¹, and can hide a weak instability. A mode can be low because its atoms are heavy, so these shares needn't show which atom is held most loosely.", "A separate calculation of its harmonic spectrum, by frozen waves, found no imaginary mode at its own wavevectors."]}, "run_times": {"this_property": ["Drawing of randomly displaced supercells: 2 s on 4 vCPUs (AMD EPYC).", "r²SCAN single point, 50 runs: from 12 s (72 atoms, 6 k-points) to 1.8 min (72 atoms, 18 k-points) on 16 vCPUs, summing to 21 min.", "r²SCAN DFPT permittivity and Born charges with their ground state (24 atoms, 75 k-points, further k-points of its own for the field's response): 78 s on 16 vCPUs (AMD EPYC).", "phono3py and FourPhonon, phonon Boltzmann transport with three-phonon scattering and randomly sampled four-phonon processes, after a fit of force constants to given forces (24 atoms, 245 three-phonon q-points): 3.8 min on 16 vCPUs (Intel Xeon).", "Together these used 6.9 vCPU-hours."]}}